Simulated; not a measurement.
{"property": "how strain changes a point defect's energies", "host": "monoclinic HfO2", "formula": "HfO2", "defect": "C on a site of O paired with Ti on a site of Hf", "symbol": "C_O–Ti_Hf", "method": "Plane-wave PAW DFT, in a supercell of 144 sites with one k-point away from Γ, Gaussian smearing of 0.01 eV and no symmetry, at 0 K and without vibrations, dispersion or spin–orbit coupling. Each charge starts from its own lowest site, structure and spin, which a search of many sites, rebonded shapes and random moves had found in r²SCAN and HSE06, without strain and with an older build. HSE06 relaxed the atoms to 0.005 eV/Å without strain, and to 0.01 at each strain of the series. DD-r²SCAN and r²SCAN each moved the atoms again, without strain. Each method has its own lattice and elastic constants, and its cutoff's middle is 510 eV in HSE06, 570 eV in DD-r²SCAN and 570 eV in r²SCAN. DD-r²SCAN is a dielectric-dependent global hybrid on r²SCAN, whose 22.0% of exact exchange is the inverse of r²SCAN's optical permittivity. Each relaxed cell was searched for lower electronic states. A strained one starts from the unstrained structure and magnetic order, so another form may come lower under strain. Dipoles come from the stress less the perfect supercell's, averaged over the defect's own symmetry. Charged formation energies have Kumagai and Oba's correction, with r²SCAN's static permittivity and its slope in the strain. Their dipoles take the band edge's own slope, in place of the program's estimated offset.", "known_error": "Against measurements, and as a share of their mean size, HSE06 missed the volumes of 12 dopants in Si, Ge, GaAs and diamond by 20% on average, the pressure shifts of 16 levels in Si, Ge, GaAs and InP by 19%, and the traceless dipoles of 6 defects in Si and diamond by 26%, with every clear sign right. Most of those levels' shifts are largely the band's own. No other host was checked, and so no oxide or nitride.", "definitions": "Strain and stress are positive in tension. The conventional cell's a lies along x and its b in the plane of x and y, and tensors are listed as xx, yy, zz, yz, xz and xy. The elastic dipole is minus the formation energy's slope in the strain, with the atoms' chemical potentials fixed. The relaxation volume is that energy's slope in the pressure, where 1 Å³ is 6.24 meV/GPa. It's the crystal's change of volume at a fixed number of sites. An atom's listed neighbours are only its nearest, and may leave out bonds that are over about a tenth longer. A charged defect's values depend on where its electrons go, and have the Fermi level tied to the valence band's top unless they name the conduction band. Where a strain splits either edge, dipoles and slopes take its mean, while the series takes the highest valence state and the lowest conduction one. Under biaxial strain the crystal is a film on the named plane with a free face, and under uniaxial stress a bar along the named direction with free sides, both by linear elasticity. The values hold only for the printed form and its copies under the host's symmetry. Any form on an unlike site or along an unlike bond wasn't strained, though it can lie close in energy and have slopes of the other sign.", "notes": ["By the search it can also take the charge -3 and +6, at which it wasn't strained.", "In HSE06 the correction for the charge's images gives +3 Å³ of the relaxation volume of the charge +4, which is less sure for that.", "In HSE06 the relaxation volume of the charge +4 is 5.1 Å³ by the energies at the two pressures, against 4.0 by the stress, so it's unsure or changes quickly with the volume."], "host_crystal": {"space_group": "P2_1/c", "a_b_c_Å": {"HSE06": [5.127, 5.174, 5.302], "DD-r²SCAN": [5.102, 5.164, 5.274], "r²SCAN": [5.113, 5.182, 5.295]}, "β_in_HSE06_degrees": 99.6, "volume_per_atom_Å3": {"HSE06": 11.56, "DD-r²SCAN": 11.42, "r²SCAN": 11.53}, "bulk_modulus_GPa": {"HSE06": 209, "DD-r²SCAN": 202, "r²SCAN": 195}, "elastic_constants_in_HSE06_GPa": {"C11": 358, "C12": 180, "C13": 107, "C15": 45, "C22": 421, "C23": 174, "C25": -9, "C33": 305, "C35": 2, "C44": 97, "C46": -11, "C55": 101, "C66": 141}, "band_gap_eV": {"HSE06": 5.72, "DD-r²SCAN": 6.59, "r²SCAN": 4.59}, "gap_under_pressure_meV_per_GPa": {"HSE06": 0.4, "DD-r²SCAN": 7.8, "r²SCAN": 5.4}, "dipole_to_add_per_unit_charge_for_the_conduction_band_in_HSE06_eV": [0.9, 1.7, -2.1, 0.0, -2.7, 0.0]}, "states": [{"charge": 4, "net_spin_μB": 0, "structure_in_HSE06": {"point_group_within_0.1_Å": "1", "in_words": "One Ti has 4 O at 1.81 to 2.01 Å and 2 O at 2.17 to 2.23 Å, and lies 0.32 Å from a site of Hf, which in the perfect crystal has 7 neighbours at a mean 2.15 Å. One C lies between the sites, with 2 O at 1.28 to 1.33 Å and 1 Hf at 2.37 Å. A site of O, which in the perfect crystal has 3 neighbours at a mean 2.08 Å, is empty, with 2 Hf at 2.21 Å and 1 Ti at 2.32 Å from its middle. The host's other largest moves are O by 0.60 Å, O by 0.51 Å, O by 0.41 Å and O by 0.39 Å.", "nearest_atoms_Å": ["Ti -0.66 1.19 -0.91", "C 0.41 -1.47 -0.14", "O 0.56 -0.67 -1.13", "O 1.01 -2.63 -0.38", "O 0.99 1.76 -0.45", "O -1.16 2.40 -2.24", "O -1.53 2.46 0.29", "O -1.80 -0.07 0.15", "O -1.48 -0.08 -2.48", "Hf -0.98 -1.37 1.78", "Hf 2.13 1.42 1.34", "O -0.03 -0.34 3.31"]}, "Bader_charges_and_volumes_in_HSE06": "Ti +2.40 e and 7.4 Å³; C +1.19 e and 7.2 Å³; the perfect host's Hf +2.77 e and 9.8 Å³; the perfect host's O -1.39 e and 12.5 Å³", "elastic_dipole_eV": {"HSE06": [0.5, 3.3, 11.1, -0.8, 3.6, 3.3], "DD-r²SCAN": [-0.5, 2.8, 9.4, -1.0, 3.7, 2.8], "r²SCAN": [0.6, 3.6, 9.9, -1.0, 3.5, 2.6]}, "relaxation_volume_Å3": {"HSE06": 4.0, "DD-r²SCAN": 3.1, "r²SCAN": 3.9}, "relaxation_volume_with_the_Fermi_level_at_the_conduction_band_Å3": {"HSE06": 4.3, "DD-r²SCAN": 8.1, "r²SCAN": 7.4}, "slopes_of_the_formation_energy": {"meV_per_%_of_biaxial_strain": {"(0 0 1)": {"HSE06": 76, "DD-r²SCAN": 77, "r²SCAN": 64}}, "meV_per_%_of_strain_under_uniaxial_stress": {"[1 0 0]": {"HSE06": 39, "DD-r²SCAN": 42, "r²SCAN": 35}}}}, {"charge": 2, "net_spin_μB": 0, "structure_in_HSE06": {"point_group_within_0.1_Å": "1", "in_words": "One Ti has 5 O at 1.95 to 2.09 Å, 1 C at 1.96 Å and 1 O at 2.31 Å, and lies 0.39 Å from a site of Hf, which in the perfect crystal has 7 neighbours at a mean 2.15 Å. One C lies between the sites, with 2 O at 1.45 to 1.47 Å and 1 Ti at 1.96 Å. A site of O, which in the perfect crystal has 3 neighbours at a mean 2.08 Å, is empty, with 2 Hf at 2.13 to 2.22 Å and 1 Ti at 2.32 Å from its middle. The host's other largest moves are O by 0.58 Å and O by 0.55 Å.", "nearest_atoms_Å": ["Ti -1.08 -0.86 0.16", "C 0.62 0.09 0.29", "O 0.95 -1.32 0.32", "O 0.25 0.22 1.71", "O -1.42 -2.22 -1.18", "O -2.29 0.33 1.20", "O -1.76 0.28 -1.38", "O -1.80 -2.29 1.45", "Hf 2.26 1.82 -0.13", "Hf -0.33 1.43 -2.45"]}, "Bader_charges_and_volumes_in_HSE06": "Ti +2.16 e and 7.6 Å³; C +0.18 e and 10.0 Å³", "elastic_dipole_eV": {"HSE06": [-1.2, -5.3, -2.4, 1.1, 4.6, -0.3], "DD-r²SCAN": [-1.7, -6.1, -3.7, 1.0, 4.9, 0.1], "r²SCAN": [-0.8, -5.7, -3.2, 1.1, 4.6, 0.2]}, "relaxation_volume_Å3": {"HSE06": -2.4, "DD-r²SCAN": -3.3, "r²SCAN": -2.8}, "relaxation_volume_with_the_Fermi_level_at_the_conduction_band_Å3": {"HSE06": -2.3, "DD-r²SCAN": -0.8, "r²SCAN": -1.1}, "slopes_of_the_formation_energy": {"meV_per_%_of_biaxial_strain": {"(0 0 1)": {"HSE06": 59, "DD-r²SCAN": 57, "r²SCAN": 48}}, "meV_per_%_of_strain_under_uniaxial_stress": {"[1 0 0]": {"HSE06": 11, "DD-r²SCAN": 15, "r²SCAN": 6}}}}, {"charge": -2, "net_spin_μB": 0, "structure_in_HSE06": {"point_group_within_0.1_Å": "1", "in_words": "One Ti has 1 C at 1.88 Å, 2 O at 1.99 to 2.02 Å, 3 O at 2.20 to 2.27 Å and 1 O at 2.47 Å, and lies on a site of Hf, which in the perfect crystal has 7 neighbours at a mean 2.15 Å. One C has 1 Ti at 1.88 Å and 3 Hf at 2.17 to 2.23 Å, and lies 0.16 Å from a site of O, which in the perfect crystal has 4 neighbours at a mean 2.20 Å.", "nearest_atoms_Å": ["Ti 0.28 0.62 0.65", "C -0.29 -0.62 -0.65", "O 1.97 -0.35 1.01", "O 1.41 2.15 -0.02", "Hf -1.88 -1.78 0.27", "O -1.28 1.81 1.66", "Hf -1.47 0.31 -2.29", "Hf 0.68 -2.21 -1.87", "O -0.82 -0.81 1.97", "O 1.03 1.39 2.65", "O -0.97 1.94 -1.02"]}, "Bader_charges_and_volumes_in_HSE06": "Ti +2.18 e and 7.8 Å³; C -1.79 e and 14.8 Å³", "elastic_dipole_eV": {"HSE06": [7.2, -2.4, 0.6, 0.2, -0.7, -2.7], "DD-r²SCAN": [8.9, -2.6, 3.8, 0.3, -1.2, -2.8], "r²SCAN": [8.4, -2.3, 2.9, 0.2, -1.2, -2.4]}, "relaxation_volume_Å3": {"HSE06": 2.3, "DD-r²SCAN": 4.7, "r²SCAN": 4.2}, "relaxation_volume_with_the_Fermi_level_at_the_conduction_band_Å3": {"HSE06": 2.2, "DD-r²SCAN": 2.2, "r²SCAN": 2.5}, "slopes_of_the_formation_energy": {"meV_per_%_of_biaxial_strain": {"(0 0 1)": {"HSE06": -44, "DD-r²SCAN": -30, "r²SCAN": -38}}, "meV_per_%_of_strain_under_uniaxial_stress": {"[1 0 0]": {"HSE06": -84, "DD-r²SCAN": -104, "r²SCAN": -97}}}}], "levels": [{"transition": "(+4/+2)", "notes": ["These charges' lowest forms are different centres, on unlike sites, along unlike axes or with their parts exchanged. So this level and its shifts hold only if the defect can move from one to the other."], "above_the_valence_band_eV": {"HSE06": 2.32, "DD-r²SCAN": 2.69, "r²SCAN": 1.55}, "growth_of_its_distance_from_the_valence_band_meV_per_GPa": {"HSE06": -20, "DD-r²SCAN": -20, "r²SCAN": -21}, "growth_of_its_distance_from_the_conduction_band_meV_per_GPa": {"HSE06": 20, "DD-r²SCAN": 28, "r²SCAN": 27}}, {"transition": "(+2/-2)", "notes": ["These charges' lowest forms are different centres, on unlike sites, along unlike axes or with their parts exchanged. So this level and its shifts hold only if the defect can move from one to the other."], "above_the_valence_band_eV": {"HSE06": 3.2, "DD-r²SCAN": 3.62, "r²SCAN": 2.34}, "growth_of_its_distance_from_the_valence_band_meV_per_GPa": {"HSE06": 7, "DD-r²SCAN": 13, "r²SCAN": 11}, "growth_of_its_distance_from_the_conduction_band_meV_per_GPa": {"HSE06": -7, "DD-r²SCAN": -5, "r²SCAN": -6}}], "agreement_of_the_methods": "Each of the defect's volumes and slopes has 3 methods. Of the 16 that aren't close to zero, they agree on every sign, and their range is a median 28% of the largest size. They differ on the order of the charges' volumes.", "series_in_HSE06": {"hydrostatic_pressure": {"volume_change_%": [-1.5, 0.0, 1.5], "pressure_GPa": [3.05, 0.0, -3.16], "band_gap_eV": [5.732, 5.718, 5.723], "charge_+4": {"change_in_formation_energy_meV": [79, 0, -122], "the_same_at_the_conduction_band_meV": [134, 0, -103], "mean_distance_from_Ti_to_its_4_nearest_O_Å": [1.905, 1.909, 1.911], "mean_distance_from_C_to_its_2_nearest_O_Å": [1.302, 1.302, 1.303]}, "charge_+2": {"change_in_formation_energy_meV": [-54, 0, 27], "the_same_at_the_conduction_band_meV": [-27, 0, 36], "mean_distance_from_Ti_to_its_5_nearest_O_Å": [2.015, 2.02, 2.025], "mean_distance_from_C_to_its_2_nearest_O_Å": [1.457, 1.457, 1.457]}, "charge_-2": {"change_in_formation_energy_meV": [67, 0, -30], "mean_distance_from_Ti_to_its_1_nearest_C_Å": [1.878, 1.882, 1.885], "mean_distance_from_C_to_its_1_nearest_Ti_Å": [1.878, 1.882, 1.885]}, "(+4/+2)_between_different_centres_above_the_valence_band_eV": [2.254, 2.32, 2.395], "(+2/-2)_between_different_centres_above_the_valence_band_eV": [3.227, 3.197, 3.183]}, "biaxial_strain_on_(0 0 1)": {"strain_%": [-2.0, -1.0, 0.0, 1.0, 2.0], "stress_GPa": [-8.91, -4.41, 0.0, 4.24, 8.28], "volume_change_per_unit_strain": 1.08, "band_gap_eV": [5.882, 5.782, 5.718, 5.67, 5.63], "rise_of_the_valence_top_beyond_its_mean_slope_meV": [-37, -8, 0, -7, -28], "charge_+4": {"change_in_formation_energy_meV": [-372, -123, 0, 2, -109], "the_same_at_the_conduction_band_meV": [283, 132, 0, -191, -463], "mean_distance_from_Ti_to_its_4_nearest_O_Å": [1.9, 1.906, 1.909, 1.908, 1.905], "mean_distance_from_C_to_its_2_nearest_O_Å": [1.301, 1.301, 1.302, 1.303, 1.304]}, "charge_+2": {"change_in_formation_energy_meV": [-217, -81, 0, 29, 8], "the_same_at_the_conduction_band_meV": [111, 47, 0, -68, -168], "mean_distance_from_Ti_to_its_5_nearest_O_Å": [2.003, 2.013, 2.02, 2.026, 2.033], "mean_distance_from_C_to_its_2_nearest_O_Å": [1.456, 1.457, 1.457, 1.456, 1.454]}, "charge_-2": {"change_in_formation_energy_meV": [125, 52, 0, -40, -71], "mean_distance_from_Ti_to_its_1_nearest_C_Å": [1.878, 1.879, 1.882, 1.885, 1.888], "mean_distance_from_C_to_its_1_nearest_Ti_Å": [1.878, 1.879, 1.882, 1.885, 1.888]}, "(+4/+2)_between_different_centres_above_the_valence_band_eV": [2.398, 2.342, 2.32, 2.334, 2.379], "(+2/-2)_between_different_centres_above_the_valence_band_eV": [3.282, 3.23, 3.197, 3.179, 3.177]}, "uniaxial_stress_along_[1 0 0]": {"strain_%": [-1.0, 0.0, 1.0], "stress_GPa": [-2.48, 0.0, 2.59], "volume_change_per_unit_strain": 0.49, "band_gap_eV": [5.737, 5.718, 5.7], "charge_+4": {"change_in_formation_energy_meV": [-30, 0, 20], "the_same_at_the_conduction_band_meV": [45, 0, -53], "mean_distance_from_Ti_to_its_4_nearest_O_Å": [1.908, 1.909, 1.909], "mean_distance_from_C_to_its_2_nearest_O_Å": [1.303, 1.302, 1.302]}, "charge_+2": {"change_in_formation_energy_meV": [-11, 0, 5], "the_same_at_the_conduction_band_meV": [26, 0, -31], "mean_distance_from_Ti_to_its_5_nearest_O_Å": [2.017, 2.02, 2.024], "mean_distance_from_C_to_its_2_nearest_O_Å": [1.457, 1.457, 1.458]}, "charge_-2": {"change_in_formation_energy_meV": [88, 0, -81], "mean_distance_from_Ti_to_its_1_nearest_C_Å": [1.881, 1.882, 1.883], "mean_distance_from_C_to_its_1_nearest_Ti_Å": [1.881, 1.882, 1.883]}, "(+4/+2)_between_different_centres_above_the_valence_band_eV": [2.33, 2.32, 2.313], "(+2/-2)_between_different_centres_above_the_valence_band_eV": [3.221, 3.197, 3.175]}}, "run_times": ["HSE06 relaxation and search for lower states of the perfect supercell, in the DFT code (144 atoms): 42 s on one H200.", "HSE06 relaxation and search for lower states, in the DFT code, 3 runs (144 atoms): 48 to 55 s each on one H100.", "HSE06 relaxations and searches for lower states under strain of the perfect supercell, in the DFT code, 2 runs (144 atoms): 76 to 92 s each on one H200.", "HSE06 relaxations and searches for lower states under strain of the perfect supercell, in the DFT code (144 atoms): 138 s on one H100.", "HSE06 relaxations and searches for lower states under strain, in the DFT code, 3 runs (144 atoms): 337 to 382 s each on one H100.", "DD-r²SCAN relaxation and search for lower states of the perfect supercell, in the DFT code (144 atoms): 56 s on one H200.", "DD-r²SCAN relaxation and search for lower states, in the DFT code, 3 runs (144 atoms): 69 to 93 s each on one H100.", "r²SCAN relaxation and search for lower states of the perfect supercell, in the DFT code (144 atoms): 178 s on 16 vCPUs (AMD EPYC).", "r²SCAN relaxation and search for lower states, in the DFT code, 3 runs (144 atoms): 308 to 491 s each on 16 vCPUs (AMD EPYC 9755, Intel Xeon)."]}